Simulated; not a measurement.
{"formula": "RbInP2S7", "space_group": "C2", "property": "orbital make-up of the electronic states", "method": {"name": "r²SCAN+rVV10, with Löwdin's projections of the states", "program": "our DFT code", "known_error": "In our tests on 61 crystals, our DFT code and VASP agreed within 0.05 eV on a centre and 1 point on a share nine times in ten, but another choice of orbitals often changes a share by 10 to 60% of itself, and typically moves a centre by 0.1 eV, or by 0.3 for an early metal's d and 0.7 for a metal's p."}, "notes": ["Our DFT code projects the states on free atoms' orbitals, made orthogonal by Löwdin's method, and our own script averages over energy, so counts and shares are approximate.", "A shell's centre is the mean energy of the middle 80% of its filled states, over all its element's atoms, and its marks are the means around their 10% and 90% points. Its count includes its share of the bonds, so a formally empty shell has one too.", "Energies are from the valence-band top, and states are counted down to −17 eV. A shell may have gaps between its marks, so its centre is a mean and needn't be a level. Weight in a distant band can pull a mark far out, and the centre too.", "The shares of the highest filled and the lowest empty state are means over any states that are degenerate with them. Those within 0.3 eV can differ, since a flatter band nearby can outweigh that state.", "The rest of the states lies in shells that aren't named, such as most elements' outer s, or in no orbital, as between the atoms. Most metals' empty p shells aren't projected on, so their neighbours' counts and shares take in part of that weight.", "These states are calculated without spin–orbit coupling, which would split In 5p and Rb 4p.", "The remaining notes are on the crystal's structure and ground state.", "The gap in r²SCAN+rVV10 is typically 20 to 30% too narrow, by our tests."], "structure": {"cell": {"a": 8.785, "b": 9.953, "c": 6.374, "beta": 97.76}, "sites": [["Rb", "2a", 0, 0, 0], ["In", "2b", 0, 0.6007, 0.5], ["P", "4c", 0.197, 0.2599, 0.5889], ["S", "2b", 0, 0.1336, 0.5], ["S", "4c", 0.1394, 0.4218, 0.753], ["S", "4c", 0.1717, 0.6395, 0.2026], ["S", "4c", 0.1994, 0.7884, 0.6704]], "relaxed_in": "r²SCAN+rVV10", "starting_structure": "a guess, made by putting other elements into another crystal's structure, and relaxing or resizing it with learned potentials"}, "values": {"filled_shells": {"Rb 4p": {"electrons_per_atom": 6.0, "centre_eV": -10.0, "lower_mark_eV": -10.1, "upper_mark_eV": -9.9}, "In 5s": {"electrons_per_atom": 0.9, "centre_eV": -5.99, "lower_mark_eV": -12.3, "upper_mark_eV": -3.5}, "In 5p": {"electrons_per_atom": 1.6, "centre_eV": null, "lower_mark_eV": null, "upper_mark_eV": -1.7}, "P 3p": {"electrons_per_atom": 2.8, "centre_eV": null, "lower_mark_eV": null, "upper_mark_eV": -3.7}, "S 3p": {"electrons_per_atom": 4.6, "centre_eV": -2.28, "lower_mark_eV": -6.1, "upper_mark_eV": -0.4}}, "shares_within_0.3_eV_of_the_valence_band_top_percent": {"S 3p": 97, "the rest": 2}, "shares_within_0.3_eV_of_the_conduction_band_bottom_percent": {"S 3p": 39, "In 5s": 29, "P 3p": 12, "In 5p": 2, "the rest": 18}, "shares_of_the_highest_filled_state_percent": {"S 3p": 99, "the rest": 1}, "shares_of_the_lowest_empty_state_percent": {"S 3p": 41, "In 5s": 29, "P 3p": 7, "the rest": 23}}, "ground_state": {"method": "r²SCAN+rVV10", "program": "our DFT code", "energy_above_hull_meV_per_atom": 0, "magnetic_order": "none"}, "notes_on_the_results": {"notes": ["Part of In 5p lies far down, among the s bands, which pull its lower mark down to −14.2 eV, and can pull its centre too, which comes out at −6.00 eV, so neither is given as a value.", "Part of P 3p lies far down, among the s bands, which pull its lower mark down to −13.0 eV, and can pull its centre too, which comes out at −7.50 eV, so neither is given as a value.", "The highest energy at which Rb 4p holds most of the states is −9.93 eV, and the next band begins 0.90 eV above that."]}, "run_times": {"this_property": ["Our DFT code, r²SCAN+rVV10 single point with density of states (11 atoms, 4×4×4 k-mesh, 9×9×9 k-mesh for the density of states): 74 s on 16 vCPUs (Intel Xeon)."]}}